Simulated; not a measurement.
{"formula": "NbWMn4", "space_group": "P-3m1", "property": "Bader charges", "method": {"name": "r²SCAN, with Bader's analysis of the density", "program": "our DFT code", "known_error": "In our tests on over 100 crystals, our DFT code's and VASP's mean charges of an element differed by 0.01 e in the median, and by about 0.3 e at most, in perchlorates, where our DFT code's match a calculation with all the electrons."}, "notes": ["Sites are numbered by element in the order of the structure's list, and are given only where an element's atoms differ by 0.05 e or more.", "A Bader charge is not an oxidation state: in a salt it's usually smaller, and in an alloy it also counts how the atoms share the space.", "Our own script averages the atoms' charges, and gives any maximum of the density on a bond between two like atoms of a non-metal or metalloid to those atoms.", "Electrons between the atoms, as in an electride, count as an atom's unless the density has a maximum there.", "The values leave out spin–orbit coupling.", "The remaining notes are on the crystal's structure and ground state.", "A non-collinear magnetic order, of which none was calculated, may be lower.", "r²SCAN can give a metal moments that are too large, or that the real one lacks, and can choose the wrong order."], "caution": "The crystal's structure or ground state is in some doubt; see the notes after the results.", "structure": {"cell": {"a": 4.949, "c": 7.916}, "sites": [["Nb", "2d", "1/3", "2/3", 0.0758], ["W", "2d", "1/3", "2/3", 0.4359], ["Mn", "1a", 0, 0, 0], ["Mn", "1b", 0, 0, 0.5], ["Mn", "6i", 0.1726, 0.8274, 0.7461]], "relaxed_in": "r²SCAN", "starting_structure": "a guess, made by putting other elements into another crystal's structure, and relaxing or resizing it with learned potentials"}, "values": {"mean_charges_e": {"Nb": 0.74, "W": -0.13, "Mn": -0.15}, "charges_of_unlike_sites_e": {"Mn1": -0.36, "Mn2": -0.1, "Mn3": -0.12}, "mean_basin_volumes_Å3": {"Nb": 15.5, "W": 18.2, "Mn": 12.6}}, "ground_state": {"method": "r²SCAN", "program": "our DFT code", "energy_above_hull_meV_per_atom": 58, "magnetic_order": "antiferromagnetic"}, "notes_on_the_results": {"notes": ["The remaining notes are on the crystal's structure and ground state.", "In its magnetic order, a distortion strains the crystal by up to 0.9% and shifts atoms by up to 0.07 Å, which is averaged out in the structure that is given."]}, "run_times": {"this_property": ["Our DFT code, r²SCAN single point with Bader charges (24 atoms, 280 k-points, spin-polarised): 2.5 min on 16 vCPUs (AMD EPYC)."]}}